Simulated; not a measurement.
{"series": "Clusters of 4 atoms on α-cristobalite SiO₂(101) with 4.9 F per nm²", "what_changes": "the metal", "about": "These values are gathered from the members' own records, and the series may have further members that aren't given here. A pair of members is compared in the methods that have both. The methods disagree on it if two put it in opposite orders, each by more than any stated margin, and it's otherwise too close to tell if one is within that margin. Signs are counted likewise. A percentage is null where the mean size is within the margin. Agreement between methods doesn't show that they're right.", "quantities": [{"quantity": "heaped less flat, for the whole cluster (positive if flat is lower), in eV", "methods_and_checks": ["Slab DFT in our DFT code, on the lowest flat and heaped clusters that a search with learned potentials and DFT found. Each semilocal method relaxed those, and any hybrid's or VASP's values are single points. A positive binding is a gain. One that breaks or much stretches a bond of the slab counts as reacted, and is used only where no other was found, or where most clusters react. A cluster is heaped if an atom sits on top of others, or stands over 1.2 Å above one and clearly further from the slab, so an upright one counts. Any other is called flat, and can be tilted, puckered or even three-dimensional. Either may be a saddle. This method missed our own marks against measurements. In r²SCAN+rVV10, dimers' binding on metals had a median error of 47% (0.09 eV; always guessing the measured median gives 34%), too strong in 6 of 14, with the right sign in 10 of 11 changes over 0.1 eV. Lone atoms' binding, nearly all on metals, had a median error of 26% (0.53 eV; always guessing the measured median gives 15%), too strong in 21 of 26, with the right sign in 48 of 62 changes over 0.1 eV. Whether the flat cluster of six is the lower gave the observed wetting in 50 of 59 pairs, and wrongly said 'wets' in 9 and 'does not wet' in 0, while guessing that metals alone are wetted gets 50. No nitride, silica or passivated face was among these. The search can miss a form's lowest cluster, and the slab, its mesh or a sheet's cell can be too small. A search of twice the effort from another seed, on 25 random pairs whose surface mostly stays intact, ended over 0.1 eV lower for 8 of 129 structures and as much higher for 1 (by at most 1.2 eV, or 11% of that one's binding against free atoms). It found 6 forms that the first hadn't, and missed 3. With a denser mesh (and a metal one layer thicker) or a wider sheet, the binding per atom of 12 clusters of four against free atoms moved by at most 0.09 eV (2%). Heaped less flat moved by at most 0.11 eV (10% of its mean size), but for one case whose new search missed the lowest heap, by 2.0 eV."], "members": [{"member": "Ag", "r²SCAN+rVV10": 0.03, "PBEsol": -0.01, "rev-vdW-DF2": 0.02, "HSE06+D3(BJ)": 0.03}, {"member": "Al", "note": "A reacted structure lies 1.3 eV lower in r²SCAN+rVV10. Its own record lists doubts.", "r²SCAN+rVV10": 0.04, "PBEsol": 0.03, "rev-vdW-DF2": 0.03, "HSE06+D3(BJ)": 0.06}, {"member": "Au", "note": "Its flat form's atoms differ in height by 1.1 Å, so that form isn't a level layer.", "r²SCAN+rVV10": -0.09, "PBEsol": -0.06, "rev-vdW-DF2": -0.05, "HSE06+D3(BJ)": -0.02}, {"member": "Co", "note": "Its flat form's atoms differ in height by 1.1 Å, so that form isn't a level layer. A reacted structure lies 0.5 eV lower in r²SCAN+rVV10. Its own record lists doubts.", "r²SCAN+rVV10": -0.27, "HSE06+D3(BJ)": 0.08}, {"member": "Cu", "r²SCAN+rVV10": -0.08, "PBEsol": -0.15, "rev-vdW-DF2": -0.09, "HSE06+D3(BJ)": -0.06}, {"member": "Fe", "note": "A reacted structure lies 0.6 eV lower in r²SCAN+rVV10. Its own record lists doubts.", "r²SCAN+rVV10": -1.06, "PBEsol": -1.65, "rev-vdW-DF2": -1.19, "HSE06+D3(BJ)": -0.56}, {"member": "In", "note": "Its own record lists doubts.", "r²SCAN+rVV10": 0.09, "PBEsol": -0.01, "rev-vdW-DF2": 0.08, "HSE06+D3(BJ)": 0.16}, {"member": "Ir", "note": "Its flat form's atoms differ in height by 0.9 Å, so that form isn't a level layer. A reacted structure lies 0.8 eV lower in r²SCAN+rVV10. Its own record lists doubts.", "r²SCAN+rVV10": -1.4, "PBEsol": -1.86, "rev-vdW-DF2": -1.47, "HSE06+D3(BJ)": -1.16}, {"member": "Mg", "note": "Its flat form's atoms differ in height by 1.1 Å, so that form isn't a level layer. Its own record lists doubts.", "r²SCAN+rVV10": -0.8, "PBEsol": -0.82, "rev-vdW-DF2": -0.5, "HSE06+D3(BJ)": -0.48}, {"member": "Mn", "note": "Its flat form's atoms differ in height by 0.9 Å, so that form isn't a level layer. A reacted structure lies 0.8 eV lower in r²SCAN+rVV10. Its own record lists doubts.", "r²SCAN+rVV10": 0.15, "PBEsol": 0.7, "rev-vdW-DF2": 0.46, "HSE06+D3(BJ)": 0.03}, {"member": "Mo", "note": "Its flat form's atoms differ in height by 1.2 Å, so that form isn't a level layer. A reacted structure lies 0.6 eV lower in r²SCAN+rVV10. Its own record lists doubts.", "r²SCAN+rVV10": -0.49, "PBEsol": -0.18, "HSE06+D3(BJ)": -0.66}, {"member": "Nb", "note": "A reacted structure lies 1.3 eV lower in r²SCAN+rVV10. Its own record lists doubts.", "r²SCAN+rVV10": -0.12, "PBEsol": -0.36, "rev-vdW-DF2": -0.42, "HSE06+D3(BJ)": -0.19}, {"member": "Ni", "note": "Its own record lists doubts.", "r²SCAN+rVV10": -0.73, "PBEsol": -0.87, "rev-vdW-DF2": -0.85, "HSE06+D3(BJ)": -0.5}, {"member": "Re", "note": "A reacted structure lies 4.6 eV lower in r²SCAN+rVV10. Its own record lists doubts.", "r²SCAN+rVV10": -0.09, "PBEsol": -0.21, "rev-vdW-DF2": -0.03, "HSE06+D3(BJ)": -0.09}, {"member": "Rh", "note": "Its flat form's atoms differ in height by 1.5 Å, so that form isn't a level layer. A reacted structure lies 0.5 eV lower in r²SCAN+rVV10. Its own record lists doubts.", "r²SCAN+rVV10": -0.47, "HSE06+D3(BJ)": -0.17}, {"member": "Ru", "note": "A reacted structure lies 0.7 eV lower in r²SCAN+rVV10. Its own record lists doubts.", "r²SCAN+rVV10": -0.06, "PBEsol": -0.09, "HSE06+D3(BJ)": -0.11}, {"member": "Sb", "note": "Its flat form's atoms differ in height by 1.3 Å, so that form isn't a level layer.", "r²SCAN+rVV10": -1.66, "PBEsol": -1.98, "rev-vdW-DF2": -1.75, "HSE06+D3(BJ)": -1.67}, {"member": "Sn", "note": "Its flat form's atoms differ in height by 1.8 Å, so that form isn't a level layer. Its own record lists doubts.", "r²SCAN+rVV10": 0.0, "PBEsol": -0.03, "rev-vdW-DF2": 0.0, "HSE06+D3(BJ)": 0.01}, {"member": "Ta", "note": "A reacted structure lies 2.1 eV lower in r²SCAN+rVV10. Its own record lists doubts.", "r²SCAN+rVV10": -0.83, "PBEsol": -1.03, "rev-vdW-DF2": -1.06, "HSE06+D3(BJ)": -1.05}, {"member": "Ti", "note": "Its flat form's atoms differ in height by 1.8 Å, so that form isn't a level layer. A reacted structure lies 2.2 eV lower in r²SCAN+rVV10. Its own record lists doubts.", "r²SCAN+rVV10": 0.16, "HSE06+D3(BJ)": 0.36}, {"member": "Zn", "note": "Its flat form's atoms differ in height by 1.6 Å, so that form isn't a level layer.", "r²SCAN+rVV10": -0.58, "PBEsol": -0.71, "rev-vdW-DF2": -0.33, "HSE06+D3(BJ)": -0.34}], "agreement": {"margin": 0.05, "all methods": {"on_each_member's_sign": {"agree": 13, "disagree": 1, "too_close_to_tell": 7}, "on_each_pair's_order": {"agree": 162, "disagree": 16, "too_close_to_tell": 32}}, "HSE06+D3(BJ) against r²SCAN+rVV10": {"on_each_member's_sign": {"agree": 15, "disagree": 1, "too_close_to_tell": 5}, "on_each_pair's_order": {"agree": 171, "disagree": 12, "too_close_to_tell": 27}, "mean_difference": 0.0919, "mean_absolute_difference_as_percent_of_the_mean_size": 34.9, "mean_absolute_difference_in_changes_between_members_as_percent_of_their_mean_size": 37.6}, "PBEsol against r²SCAN+rVV10": {"on_each_member's_sign": {"agree": 14, "disagree": 0, "too_close_to_tell": 4}, "on_each_pair's_order": {"agree": 130, "disagree": 1, "too_close_to_tell": 22}, "mean_difference": -0.0894, "mean_absolute_difference_as_percent_of_the_mean_size": 40.8, "mean_absolute_difference_in_changes_between_members_as_percent_of_their_mean_size": 44.5}, "rev-vdW-DF2 against r²SCAN+rVV10": {"on_each_member's_sign": {"agree": 11, "disagree": 0, "too_close_to_tell": 5}, "on_each_pair's_order": {"agree": 104, "disagree": 2, "too_close_to_tell": 14}, "mean_difference": -0.00125, "mean_absolute_difference_as_percent_of_the_mean_size": 25.0, "mean_absolute_difference_in_changes_between_members_as_percent_of_their_mean_size": 30.1}}}, {"quantity": "binding per atom, against lone adatoms, in eV", "methods_and_checks": ["Slab DFT in our DFT code, on the lowest flat and heaped clusters that a search with learned potentials and DFT found. Each semilocal method relaxed those, and any hybrid's or VASP's values are single points. A positive binding is a gain. One that breaks or much stretches a bond of the slab counts as reacted, and is used only where no other was found, or where most clusters react. A cluster is heaped if an atom sits on top of others, or stands over 1.2 Å above one and clearly further from the slab, so an upright one counts. Any other is called flat, and can be tilted, puckered or even three-dimensional. Either may be a saddle. This method missed our own marks against measurements. In r²SCAN+rVV10, dimers' binding on metals had a median error of 47% (0.09 eV; always guessing the measured median gives 34%), too strong in 6 of 14, with the right sign in 10 of 11 changes over 0.1 eV. Lone atoms' binding, nearly all on metals, had a median error of 26% (0.53 eV; always guessing the measured median gives 15%), too strong in 21 of 26, with the right sign in 48 of 62 changes over 0.1 eV. Whether the flat cluster of six is the lower gave the observed wetting in 50 of 59 pairs, and wrongly said 'wets' in 9 and 'does not wet' in 0, while guessing that metals alone are wetted gets 50. No nitride, silica or passivated face was among these. The search can miss a form's lowest cluster, and the slab, its mesh or a sheet's cell can be too small. A search of twice the effort from another seed, on 25 random pairs whose surface mostly stays intact, ended over 0.1 eV lower for 8 of 129 structures and as much higher for 1 (by at most 1.2 eV, or 11% of that one's binding against free atoms). It found 6 forms that the first hadn't, and missed 3. With a denser mesh (and a metal one layer thicker) or a wider sheet, the binding per atom of 12 clusters of four against free atoms moved by at most 0.09 eV (2%). Heaped less flat moved by at most 0.11 eV (10% of its mean size), but for one case whose new search missed the lowest heap, by 2.0 eV."], "members": [{"member": "Ag", "r²SCAN+rVV10": 1.2, "PBEsol": 1.34, "rev-vdW-DF2": 1.13, "HSE06+D3(BJ)": 1.02}, {"member": "Al", "note": "A reacted structure lies 1.3 eV lower in r²SCAN+rVV10. Its own record lists doubts.", "r²SCAN+rVV10": 1.48, "PBEsol": 1.6, "rev-vdW-DF2": 1.32, "HSE06+D3(BJ)": 1.3}, {"member": "Au", "note": "Its flat form's atoms differ in height by 1.1 Å, so that form isn't a level layer.", "r²SCAN+rVV10": 1.57, "PBEsol": 1.75, "rev-vdW-DF2": 1.51, "HSE06+D3(BJ)": 1.4}, {"member": "Co", "note": "Its flat form's atoms differ in height by 1.1 Å, so that form isn't a level layer. A reacted structure lies 0.5 eV lower in r²SCAN+rVV10. Its own record lists doubts.", "r²SCAN+rVV10": 1.86, "PBEsol": 2.7, "rev-vdW-DF2": 2.21, "HSE06+D3(BJ)": 1.3}, {"member": "Cu", "r²SCAN+rVV10": 1.69, "PBEsol": 1.81, "rev-vdW-DF2": 1.55, "HSE06+D3(BJ)": 1.33}, {"member": "Fe", "note": "A reacted structure lies 0.6 eV lower in r²SCAN+rVV10. Its own record lists doubts.", "r²SCAN+rVV10": 1.93, "PBEsol": 2.71, "rev-vdW-DF2": 2.21, "HSE06+D3(BJ)": 1.03}, {"member": "In", "note": "Its own record lists doubts.", "r²SCAN+rVV10": 1.11, "PBEsol": 1.26, "rev-vdW-DF2": 1.06, "HSE06+D3(BJ)": 1.0}, {"member": "Ir", "note": "Its flat form's atoms differ in height by 0.9 Å, so that form isn't a level layer. A reacted structure lies 0.8 eV lower in r²SCAN+rVV10. Its own record lists doubts.", "r²SCAN+rVV10": 2.75, "PBEsol": 2.83, "HSE06+D3(BJ)": 2.55}, {"member": "Mg", "note": "Its flat form's atoms differ in height by 1.1 Å, so that form isn't a level layer. Its own record lists doubts.", "r²SCAN+rVV10": 0.38, "PBEsol": 0.43, "rev-vdW-DF2": 0.2, "HSE06+D3(BJ)": 0.22}, {"member": "Mn", "note": "Its flat form's atoms differ in height by 0.9 Å, so that form isn't a level layer. A reacted structure lies 0.8 eV lower in r²SCAN+rVV10. Its own record lists doubts.", "r²SCAN+rVV10": 1.04, "PBEsol": 1.44, "rev-vdW-DF2": 1.05, "HSE06+D3(BJ)": 0.54}, {"member": "Mo", "note": "Its flat form's atoms differ in height by 1.2 Å, so that form isn't a level layer. A reacted structure lies 0.6 eV lower in r²SCAN+rVV10. Its own record lists doubts.", "r²SCAN+rVV10": 2.2, "PBEsol": 3.48, "rev-vdW-DF2": 3.15, "HSE06+D3(BJ)": 1.92}, {"member": "Nb", "note": "A reacted structure lies 1.3 eV lower in r²SCAN+rVV10. Its own record lists doubts.", "r²SCAN+rVV10": 3.07, "PBEsol": 4.03, "rev-vdW-DF2": 3.78, "HSE06+D3(BJ)": 2.95}, {"member": "Ni", "note": "In r²SCAN+rVV10 the lone adatom has sunk into the surface, while 4 of the 4 atoms of the cluster that the energies use lie over 1.5 Å higher. So its bindings against lone adatoms include the cost of bringing those up, and don't say how atoms bind when they meet on top of the surface. Its own record lists doubts.", "r²SCAN+rVV10": 1.45, "PBEsol": 1.21, "rev-vdW-DF2": 1.35, "HSE06+D3(BJ)": 1.46}, {"member": "Pd", "note": "Its own record lists doubts.", "r²SCAN+rVV10": 1.18, "PBEsol": 1.15, "rev-vdW-DF2": 1.24, "HSE06+D3(BJ)": 1.12}, {"member": "Re", "note": "A reacted structure lies 4.6 eV lower in r²SCAN+rVV10. Its own record lists doubts.", "r²SCAN+rVV10": 3.04, "PBEsol": 3.96, "rev-vdW-DF2": 3.42, "HSE06+D3(BJ)": 2.31}, {"member": "Rh", "note": "Its flat form's atoms differ in height by 1.5 Å, so that form isn't a level layer. A reacted structure lies 0.5 eV lower in r²SCAN+rVV10. Its own record lists doubts.", "r²SCAN+rVV10": 1.78, "PBEsol": 1.99, "rev-vdW-DF2": 2.04, "HSE06+D3(BJ)": 1.53}, {"member": "Ru", "note": "A reacted structure lies 0.7 eV lower in r²SCAN+rVV10. Its own record lists doubts.", "r²SCAN+rVV10": 2.42, "HSE06+D3(BJ)": 2.06}, {"member": "Sb", "note": "Its flat form's atoms differ in height by 1.3 Å, so that form isn't a level layer.", "r²SCAN+rVV10": 2.19, "PBEsol": 2.61, "rev-vdW-DF2": 2.34, "HSE06+D3(BJ)": 2.18}, {"member": "Sn", "note": "Its flat form's atoms differ in height by 1.8 Å, so that form isn't a level layer. Its own record lists doubts.", "r²SCAN+rVV10": 2.09, "PBEsol": 2.36, "rev-vdW-DF2": 2.13, "HSE06+D3(BJ)": 2.05}, {"member": "Ta", "note": "A reacted structure lies 2.1 eV lower in r²SCAN+rVV10. Its own record lists doubts.", "r²SCAN+rVV10": 4.29, "PBEsol": 5.14, "rev-vdW-DF2": 4.57, "HSE06+D3(BJ)": 3.89}, {"member": "Ti", "note": "Its flat form's atoms differ in height by 1.8 Å, so that form isn't a level layer. A reacted structure lies 2.2 eV lower in r²SCAN+rVV10. Its own record lists doubts.", "r²SCAN+rVV10": 2.29, "PBEsol": 3.23, "HSE06+D3(BJ)": 1.86}, {"member": "Zn", "note": "Its flat form's atoms differ in height by 1.6 Å, so that form isn't a level layer.", "r²SCAN+rVV10": 0.3, "PBEsol": 0.37, "rev-vdW-DF2": 0.12, "HSE06+D3(BJ)": 0.09}], "agreement": {"margin": 0.04, "all methods": {"on_each_member's_sign": {"agree": 22, "disagree": 0}, "on_each_pair's_order": {"agree": 188, "disagree": 35, "too_close_to_tell": 8}}, "HSE06+D3(BJ) against r²SCAN+rVV10": {"on_each_member's_sign": {"agree": 22, "disagree": 0}, "on_each_pair's_order": {"agree": 201, "disagree": 19, "too_close_to_tell": 11}, "mean_difference": -0.282, "mean_absolute_difference_as_percent_of_the_mean_size": 15.1, "mean_absolute_difference_in_changes_between_members_as_percent_of_their_mean_size": 25.1}, "PBEsol against r²SCAN+rVV10": {"on_each_member's_sign": {"agree": 21, "disagree": 0}, "on_each_pair's_order": {"agree": 191, "disagree": 14, "too_close_to_tell": 5}, "mean_difference": 0.405, "mean_absolute_difference_as_percent_of_the_mean_size": 23.3, "mean_absolute_difference_in_changes_between_members_as_percent_of_their_mean_size": 45.4}, "rev-vdW-DF2 against r²SCAN+rVV10": {"on_each_member's_sign": {"agree": 19, "disagree": 0}, "on_each_pair's_order": {"agree": 162, "disagree": 2, "too_close_to_tell": 7}, "mean_difference": 0.133, "mean_absolute_difference_as_percent_of_the_mean_size": 13.0, "mean_absolute_difference_in_changes_between_members_as_percent_of_their_mean_size": 32.3}}}, {"quantity": "energy per atom over the bulk metal, in eV", "methods_and_checks": ["Slab DFT in our DFT code, on the lowest flat and heaped clusters that a search with learned potentials and DFT found. Each semilocal method relaxed those, and any hybrid's or VASP's values are single points. A positive binding is a gain. One that breaks or much stretches a bond of the slab counts as reacted, and is used only where no other was found, or where most clusters react. A cluster is heaped if an atom sits on top of others, or stands over 1.2 Å above one and clearly further from the slab, so an upright one counts. Any other is called flat, and can be tilted, puckered or even three-dimensional. Either may be a saddle. This method missed our own marks against measurements. In r²SCAN+rVV10, dimers' binding on metals had a median error of 47% (0.09 eV; always guessing the measured median gives 34%), too strong in 6 of 14, with the right sign in 10 of 11 changes over 0.1 eV. Lone atoms' binding, nearly all on metals, had a median error of 26% (0.53 eV; always guessing the measured median gives 15%), too strong in 21 of 26, with the right sign in 48 of 62 changes over 0.1 eV. Whether the flat cluster of six is the lower gave the observed wetting in 50 of 59 pairs, and wrongly said 'wets' in 9 and 'does not wet' in 0, while guessing that metals alone are wetted gets 50. No nitride, silica or passivated face was among these. The search can miss a form's lowest cluster, and the slab, its mesh or a sheet's cell can be too small. A search of twice the effort from another seed, on 25 random pairs whose surface mostly stays intact, ended over 0.1 eV lower for 8 of 129 structures and as much higher for 1 (by at most 1.2 eV, or 11% of that one's binding against free atoms). It found 6 forms that the first hadn't, and missed 3. With a denser mesh (and a metal one layer thicker) or a wider sheet, the binding per atom of 12 clusters of four against free atoms moved by at most 0.09 eV (2%). Heaped less flat moved by at most 0.11 eV (10% of its mean size), but for one case whose new search missed the lowest heap, by 2.0 eV."], "members": [{"member": "Ag", "r²SCAN+rVV10": 1.73, "PBEsol": 1.69, "rev-vdW-DF2": 1.48}, {"member": "Al", "note": "A reacted structure lies 1.3 eV lower in r²SCAN+rVV10. Its own record lists doubts.", "r²SCAN+rVV10": 2.02, "PBEsol": 2.05, "rev-vdW-DF2": 1.77}, {"member": "Au", "note": "Its flat form's atoms differ in height by 1.1 Å, so that form isn't a level layer.", "r²SCAN+rVV10": 1.9, "PBEsol": 1.88, "rev-vdW-DF2": 1.66}, {"member": "Co", "note": "Its flat form's atoms differ in height by 1.1 Å, so that form isn't a level layer. A reacted structure lies 0.5 eV lower in r²SCAN+rVV10. Its own record lists doubts.", "r²SCAN+rVV10": 2.75, "PBEsol": 2.96, "rev-vdW-DF2": 2.81}, {"member": "Cu", "r²SCAN+rVV10": 2.22, "PBEsol": 2.18, "rev-vdW-DF2": 1.91}, {"member": "Fe", "note": "A reacted structure lies 0.6 eV lower in r²SCAN+rVV10. Its own record lists doubts.", "r²SCAN+rVV10": 2.76, "PBEsol": 2.85, "rev-vdW-DF2": 2.66}, {"member": "Ir", "note": "Its flat form's atoms differ in height by 0.9 Å, so that form isn't a level layer. A reacted structure lies 0.8 eV lower in r²SCAN+rVV10. Its own record lists doubts.", "r²SCAN+rVV10": 3.96, "PBEsol": 4.05, "rev-vdW-DF2": 3.8}, {"member": "Mg", "note": "Its flat form's atoms differ in height by 1.1 Å, so that form isn't a level layer. Its own record lists doubts.", "r²SCAN+rVV10": 1.3, "PBEsol": 1.24, "rev-vdW-DF2": 1.03}, {"member": "Mo", "note": "Its flat form's atoms differ in height by 1.2 Å, so that form isn't a level layer. A reacted structure lies 0.6 eV lower in r²SCAN+rVV10. Its own record lists doubts.", "r²SCAN+rVV10": 3.58, "PBEsol": 3.58, "rev-vdW-DF2": 3.42}, {"member": "Nb", "note": "A reacted structure lies 1.3 eV lower in r²SCAN+rVV10. Its own record lists doubts.", "r²SCAN+rVV10": 3.24, "PBEsol": 3.26, "rev-vdW-DF2": 3.11}, {"member": "Ni", "note": "Its own record lists doubts.", "r²SCAN+rVV10": 2.56, "PBEsol": 2.58, "rev-vdW-DF2": 2.42}, {"member": "Pd", "note": "Its own record lists doubts.", "r²SCAN+rVV10": 2.29, "PBEsol": 2.36, "rev-vdW-DF2": 2.18}, {"member": "Re", "note": "A reacted structure lies 4.6 eV lower in r²SCAN+rVV10. Its own record lists doubts.", "r²SCAN+rVV10": 4.74, "PBEsol": 4.77, "rev-vdW-DF2": 4.51}, {"member": "Rh", "note": "Its flat form's atoms differ in height by 1.5 Å, so that form isn't a level layer. A reacted structure lies 0.5 eV lower in r²SCAN+rVV10. Its own record lists doubts.", "r²SCAN+rVV10": 3.13, "PBEsol": 3.25, "rev-vdW-DF2": 3.08}, {"member": "Ru", "note": "A reacted structure lies 0.7 eV lower in r²SCAN+rVV10. Its own record lists doubts.", "r²SCAN+rVV10": 3.74, "PBEsol": 3.94, "rev-vdW-DF2": 3.74}, {"member": "Ta", "note": "A reacted structure lies 2.1 eV lower in r²SCAN+rVV10. Its own record lists doubts.", "r²SCAN+rVV10": 3.79, "PBEsol": 3.7, "rev-vdW-DF2": 3.5}, {"member": "Ti", "note": "Its flat form's atoms differ in height by 1.8 Å, so that form isn't a level layer. A reacted structure lies 2.2 eV lower in r²SCAN+rVV10. Its own record lists doubts.", "r²SCAN+rVV10": 2.33, "PBEsol": 2.36}, {"member": "Zn", "note": "Its flat form's atoms differ in height by 1.6 Å, so that form isn't a level layer.", "r²SCAN+rVV10": 1.25, "PBEsol": 1.18, "rev-vdW-DF2": 0.87}], "agreement": {"margin": 0.04, "all methods": {"on_each_member's_sign": {"agree": 18, "disagree": 0}, "on_each_pair's_order": {"agree": 149, "disagree": 1, "too_close_to_tell": 3}}, "PBEsol against r²SCAN+rVV10": {"on_each_member's_sign": {"agree": 18, "disagree": 0}, "on_each_pair's_order": {"agree": 149, "disagree": 1, "too_close_to_tell": 3}, "mean_difference": 0.0328, "mean_absolute_difference_as_percent_of_the_mean_size": 2.5, "mean_absolute_difference_in_changes_between_members_as_percent_of_their_mean_size": 8.6}, "rev-vdW-DF2 against r²SCAN+rVV10": {"on_each_member's_sign": {"agree": 17, "disagree": 0}, "on_each_pair's_order": {"agree": 133, "disagree": 1, "too_close_to_tell": 2}, "mean_difference": -0.177, "mean_absolute_difference_as_percent_of_the_mean_size": 6.7, "mean_absolute_difference_in_changes_between_members_as_percent_of_their_mean_size": 11.6}}}]}